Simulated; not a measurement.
{"series": "Single impacts of Ar on Si(111), with one CH₃ on each top Si atom, along the normal, aimed at a point 0.1 Å from the highest Si atom", "what_changes": "the impact's energy", "about": "These values are gathered from the members' own records, and the series may have further members that aren't given here. A pair of members is compared in the methods that have both. The methods disagree on it if two put it in opposite orders, each by more than any stated margin, and it's otherwise too close to tell if one is within that margin. Signs are counted likewise. A percentage is null where the mean size is within the margin. Agreement between methods doesn't show that they're right.", "quantities": [{"quantity": "the projectile's greatest depth beneath the host's highest atom, in Å", "methods_and_checks": ["Each value is from one trajectory of a neutral atom into a slab at rest, by Born–Oppenheimer dynamics in VASP in the functional that is named. It hasn't been checked against measurements."], "members": [{"member": "25 eV", "note": "Its own record lists a doubt.", "r²SCAN": -2.61}, {"member": "50 eV", "note": "Its own record lists a doubt.", "r²SCAN": 0.71}]}, {"quantity": "the greatest kinetic energy of any of the slab's atoms, in eV", "methods_and_checks": ["Each value is from one trajectory of a neutral atom into a slab at rest, by Born–Oppenheimer dynamics in VASP in the functional that is named. It hasn't been checked against measurements."], "members": [{"member": "25 eV", "note": "Its own record lists a doubt.", "r²SCAN": 12.86}, {"member": "50 eV", "note": "Its own record lists a doubt.", "r²SCAN": 15.07}]}, {"quantity": "the potential energy at the step with the greatest force on the projectile, in eV", "methods_and_checks": ["Single points in VASP on structures from one r²SCAN trajectory for each member, counted from the slab at rest and the projectile far away. All the methods share those structures, and what an impact leaves is partly chance, so their agreement doesn't make a jump between members a trend. No such energy has been checked against a measurement."], "members": [{"member": "25 eV", "note": "Its own record lists a doubt.", "r²SCAN": 8.32, "r²SCAN+rVV10": 8.2, "PBEsol": 7.69, "RPBE": 8.49}, {"member": "50 eV", "note": "Its own record lists a doubt.", "r²SCAN": 12.91, "r²SCAN+rVV10": 12.77, "PBEsol": 12.02, "RPBE": 13.0}], "agreement": {"margin": 0.2, "all methods": {"on_each_member's_sign": {"agree": 2, "disagree": 0}, "on_each_pair's_order": {"agree": 1, "disagree": 0}}, "r²SCAN+rVV10 against r²SCAN": {"on_each_member's_sign": {"agree": 2, "disagree": 0}, "on_each_pair's_order": {"agree": 1, "disagree": 0}, "mean_difference": -0.13, "mean_absolute_difference_as_percent_of_the_mean_size": 1.2, "mean_absolute_difference_in_changes_between_members_as_percent_of_their_mean_size": 0.4}, "PBEsol against r²SCAN": {"on_each_member's_sign": {"agree": 2, "disagree": 0}, "on_each_pair's_order": {"agree": 1, "disagree": 0}, "mean_difference": -0.76, "mean_absolute_difference_as_percent_of_the_mean_size": 7.2, "mean_absolute_difference_in_changes_between_members_as_percent_of_their_mean_size": 5.7}, "RPBE against r²SCAN": {"on_each_member's_sign": {"agree": 2, "disagree": 0}, "on_each_pair's_order": {"agree": 1, "disagree": 0}, "mean_difference": 0.13, "mean_absolute_difference_as_percent_of_the_mean_size": 1.2, "mean_absolute_difference_in_changes_between_members_as_percent_of_their_mean_size": 1.7}}}, {"quantity": "the lasting energy of the relaxed slab and of all that left it, in eV", "methods_and_checks": ["Single points in VASP on structures from one r²SCAN trajectory for each member, counted from the slab at rest and the projectile far away. All the methods share those structures, and what an impact leaves is partly chance, so their agreement doesn't make a jump between members a trend. No such energy has been checked against a measurement. The periodic cells are small, which can change what leaves and the damage. Such cells were tested against much larger ones with Ar, on a learned potential. Where either cell lost an atom off its top, both lost as many in about 70%. The counts of broken bonds differed by 28% of their mean. Bonds are judged by distance."], "members": [{"member": "25 eV", "note": "One k-point couples the damage to its periodic images, so each method's value includes +0.11 eV, by which a shifted 2×2 mesh changes r²SCAN's on the same structures. Its own record lists a doubt.", "r²SCAN": 6.19, "r²SCAN+rVV10": 6.14, "PBEsol": 5.2, "RPBE": 5.76}, {"member": "50 eV", "note": "One k-point couples the damage to its periodic images, so each method's value includes +0.12 eV, by which a shifted 2×2 mesh changes r²SCAN's on the same structures. Its own record lists a doubt.", "r²SCAN": 12.33, "r²SCAN+rVV10": 12.17, "PBEsol": 10.77, "RPBE": 11.63}], "agreement": {"margin": 0.3, "all methods": {"on_each_member's_sign": {"agree": 2, "disagree": 0}, "on_each_pair's_order": {"agree": 1, "disagree": 0}}, "r²SCAN+rVV10 against r²SCAN": {"on_each_member's_sign": {"agree": 2, "disagree": 0}, "on_each_pair's_order": {"agree": 1, "disagree": 0}, "mean_difference": -0.105, "mean_absolute_difference_as_percent_of_the_mean_size": 1.1, "mean_absolute_difference_in_changes_between_members_as_percent_of_their_mean_size": 1.8}, "PBEsol against r²SCAN": {"on_each_member's_sign": {"agree": 2, "disagree": 0}, "on_each_pair's_order": {"agree": 1, "disagree": 0}, "mean_difference": -1.28, "mean_absolute_difference_as_percent_of_the_mean_size": 13.8, "mean_absolute_difference_in_changes_between_members_as_percent_of_their_mean_size": 9.3}, "RPBE against r²SCAN": {"on_each_member's_sign": {"agree": 2, "disagree": 0}, "on_each_pair's_order": {"agree": 1, "disagree": 0}, "mean_difference": -0.565, "mean_absolute_difference_as_percent_of_the_mean_size": 6.1, "mean_absolute_difference_in_changes_between_members_as_percent_of_their_mean_size": 4.4}}}]}